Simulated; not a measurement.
{"formula": "FrGdMnSe3", "space_group": "Cmcm", "property": "band gap", "method": {"name": "HSE06, without phonons or spin–orbit coupling, but for the values that name the coupling", "program": "dft", "known_error": "In our tests on 44 magnetic insulators of 3d metals, HSE06 missed the measured gap, mostly an edge of absorption, by 0.7 eV on average, and was usually too wide."}, "notes": ["Whether the gap is direct is judged in the zone of the magnetic cell, which is twice as large as the crystal's primitive cell and folds its bands.", "Excitations within a partly filled d shell can absorb light far below this gap.", "That is with the moments along c, and is only an estimate, since a magnet's band edges may be other states in the two methods.", "The remaining notes are on the crystal's structure and ground state.", "Nearly all the compounds of Fr from which the hull is built are copies of like elements' compounds, so a missing competing phase is likelier than usual.", "r²SCAN+rVV10 can choose the wrong magnetic order, or give one to a crystal that really has none."], "caution": "The crystal's structure or ground state is in some doubt; see the notes after the results.", "values": {"band_gap_eV": 2.95, "gap_type": "indirect, but nearly direct", "least_direct_gap_eV": 2.98, "band_gap_with_spin_orbit_eV": 2.92}, "structure": {"cell": {"a": 4.213, "b": 16.066, "c": 11.123}, "sites": [["Fr", "4c", 0, 0.261, 0.25], ["Gd", "4a", 0, 0, 0], ["Mn", "4c", 0, 0.5408, 0.25], ["Se", "4c", 0, 0.9495, 0.25], ["Se", "8f", 0, 0.382, 0.5564]], "relaxed_in": "r²SCAN+rVV10", "starting_structure": "a guess, made by putting other elements into another crystal's structure, with its cell estimated from like compounds, by learned potentials and a fit to DFT's volumes"}, "ground_state": {"method": "r²SCAN+rVV10", "program": "dft", "energy_above_hull_meV_per_atom": 0, "band_gap_eV": 2.05, "band_gap_with_spin_orbit_eV": 2.01, "magnetic_order": "antiferromagnetic"}, "notes_on_the_results": {"notes": ["The gap with spin–orbit coupling is HSE06's, less the 0.03 eV that the coupling takes from the gap in r²SCAN+rVV10 on this structure.", "The remaining notes are on the crystal's structure and ground state.", "In its magnetic order, a distortion shifts atoms by up to 0.01 Å, which is averaged out in the structure that is given."]}, "run_times": {"this_property": ["HSE06 single point with band energies (24 atoms, 6 k-points, bands at 3 k-points, spin-polarised): 2.0 min on 32 vCPUs (Intel Xeon)."]}}